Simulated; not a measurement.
{"what": "One Ar atom of 75 eV hits Si(100)-(2×1), with one Cl on each dimer atom, along the normal, as an ion from a plasma would", "aimed_at": "a point 0.1 Å from the highest atom, which is Cl", "series": "Other records change one of the energy, the projectile, the angle, the aim and the surface.", "method": "Born–Oppenheimer dynamics on r²SCAN forces from plane-wave PAW DFT in VASP, at a cutoff of 400 eV, with the PAW files Si_GW, H_GW, Cl_h and Ar_GW, the Γ point, Gaussian smearing of 0.08 eV and no dipole correction. Our script moved the atoms by velocity Verlet, with a varying time step. The slab was relaxed in r²SCAN, to forces of 0.03 eV/Å, and starts at rest, with no thermal or zero-point motion. The Ar arrives as a neutral atom with 75 eV far from the surface, and stands for an ion that has been neutralised on its way in. The atoms at the slab's back are on weak springs, with friction and a mass of at least 16 daltons, so that they take up the shock as a deep solid would. Atoms over 6.1 Å to the side of the first contact have a weaker friction, which takes up what would have spread sideways, unless the projectile has touched them or they're off their sites. Spin-polarised states are tried as atoms come loose. They're also tried every 70 steps while a bond is broken. If a trial's state is lower, and the atom or group that gains the moment is loose, that gets the difference back as motion, having been pulled back by too high a state. Otherwise the difference is lost. Whatever comes clear of the slab is taken out of the cell, and its energy is corrected for the rest of its way by calculating it and the slab apart. The run ends 60 fs after the last atom had 1 eV or was on its way out, or at a limit of time or steps. It goes on for up to 510 fs after the hardest collision while a halogen, or a projectile heavier than He, is driven in and most of the energy is potential, since it may then rebound. If a bond has changed, an atom other than H is over 2 Å from its place, or the slab has gained or lost an atom, it's then relaxed with its back held, which is a sudden quench.", "surface": "The slab was cut from the bulk crystal, with 7 atomic layers and an H-capped back. The lowest 2 layers and their H are held. For this impact it was repeated sideways, to 2 times the area and thickened by 2.7 Å of its crystal. The cell is Si₁₄₄Cl₁₆H₃₂, over 236 Å², and 13.6 Å thick. Here only 64 atoms count as its back, and the rest are free.", "known_errors": "This is one trajectory, and no yield or mean. The first collision changes smoothly with the aim and the energy, but what leaves and what damage stays can change wholly with a shift of a few tenths of an Å, as a real surface's vibrations would bring. The surface is undamaged, where one under a plasma is soon disordered. The electrons stay in their ground state, so an ion's neutralisation energy and any heating of the electrons are left out. Along the part of its path that lies no more than 1 Å outside the slab, Lindhard and Scharff's formula puts the projectile's loss to them at 0.2 eV (under 1% of its energy), which is only a rough guide for so slow an atom. The usual cells' sizes and frictions were tested with the learned potential NEP89 and a ZBL repulsion, on 780 impacts of Ar at 25 to 75 eV on 13 surfaces, against cells of about 800 to 1,500 atoms, which for the amorphous ones were wider but no deeper. The projectile's fate was the same in 97%, and the energy that it kept differed by a mean 0.4% of the impact's. Where either cell lost an atom off its top, both lost as many in about 70%. The counts of broken bonds differed by 28% of their mean. This sort of impact hasn't been checked against measurements.", "depths": "Depths count down from the host's top, which is the highest atom of its own elements in the slab at rest, outside any loose molecule, and are negative above that. Bonds are judged by distance.", "first_atoms_near_the_line_of_flight_in_r²SCAN": [{"atom": "Cl", "depth_Å": -1.93, "off_the_line_by_Å": 0.1, "bonded_to": "1 Si", "its_shortest_bond_Å": 2.06, "Bader_charge_e": -0.73}, {"atom": "Si", "depth_Å": 0.0, "off_the_line_by_Å": 0.67, "bonded_to": "3 Si and 1 Cl", "its_shortest_bond_Å": 2.06, "Bader_charge_e": 0.68}, {"atom": "Si", "depth_Å": 1.21, "off_the_line_by_Å": 1.83, "bonded_to": "4 Si", "its_shortest_bond_Å": 2.35}, {"atom": "Si", "depth_Å": 3.84, "off_the_line_by_Å": 1.97, "bonded_to": "4 Si", "its_shortest_bond_Å": 2.37}], "outcome_in_r²SCAN": "The Ar is reflected, and keeps 0.43 eV (0.6% of its energy). Nothing else leaves within 527 fs. Once relaxed, atoms of the slab that have moved by over 1 Å: 15 Si and 8 Cl (the deepest began 4.0 Å beneath the host's top), of which 6 took a like atom's place. The furthest move is 7.81 Å. Bonds between its remaining atoms that are broken: 23 Si–Si and 2 Si–Cl. New ones: 30 Si–Si and 3 Si–Cl (2.07 to 2.77 Å).", "the_trajectory_in_r²SCAN": {"fs": 527, "steps": 243, "the_projectile's_greatest_depth_Å": -2.7, "its_closest_approaches_Å": {"Cl": 1.22, "Si": 2.92}, "falls_to_a_lower_electronic_state": ["0.17 eV at 65 fs"], "what_came_clear": [{"what": "Ar", "through": "the top", "clear_after_fs": 401, "kinetic_energy_far_away_eV": 0.43, "degrees_from_the_normal": 25, "turned_by_degrees": 155, "cost_of_the_rest_of_its_way_when_taken_out_eV": 0.02}], "greatest_kinetic_energy_of_one_of_the_slab's_atoms_eV": {"Si": {"in_the_trajectory": 29.63, "from_a_head-on_collision_of_two_free_atoms": 72.72}, "Cl": {"in_the_trajectory": 49.39, "from_a_head-on_collision_of_two_free_atoms": 74.73}}, "where_the_energy_is_at_the_end_eV": {"the_motion_of_all_that_left": 0.43, "the_motion_of_all_that_stayed": 10.57, "potential_energy": 32.02, "taken_up_by_friction": 31.45, "lost_in_changes_of_electronic_state": 0.17, "lost_by_the_total's_error": 0.35}, "some_steps": {"columns": ["fs", "the projectile's depth, Å", "its kinetic energy, eV", "its nearest atom, Å", "the slab's kinetic energy, eV", "the potential energy, eV"], "rows": [[0.7, -5.61, 75.01, "Cl 3.68", 0.0, -0.01], [4.1, -4.96, 74.94, "Cl 3.03", 0.0, 0.07], [7.5, -4.31, 73.92, "Cl 2.38", 0.0, 1.08], [11.0, -3.66, 66.77, "Cl 1.75", 0.23, 7.98], [15.0, -3.03, 30.93, "Cl 1.25", 8.99, 35.31], [16.0, -2.92, 17.85, "Cl 1.22", 18.87, 38.68], [37.2, -2.72, 0.83, "Cl 3.47", 64.53, 9.64], [69.6, -2.77, 0.67, "Cl 3.00", 46.05, 27.94], [152.2, -3.18, 0.36, "Cl 3.43", 17.91, 47.03], [236.2, -3.85, 0.3, "Cl 3.31", 13.3, 44.85], [278.2, -4.25, 0.32, "Cl 3.27", 15.15, 39.99], [362.2, -5.26, 0.44, "Cl 3.52", 14.83, 34.81], [404.2, null, null, null, 12.22, 35.35], [488.2, null, null, null, 13.11, 31.09]]}}, "the_hardest_collision": {"about": "The step with the greatest force on the projectile, before anything had left. Its potential energy counts from the slab at rest and the projectile far away, and is a single point in each method on r²SCAN's structures. ", "fs": 16.0, "depth_Å": -2.92, "nearest_atom": "Cl", "distance_Å": 1.22, "r²SCAN_force_eV_per_Å": 128.1, "the_projectile's_kinetic_energy_eV": 17.85, "potential_energy_eV": {"r²SCAN": 38.68, "r²SCAN+rVV10": 38.54, "PBEsol": 37.38, "RPBE": 38.7}, "the_methods'_spread": "1.32 eV, which is 2% of the impact's energy"}, "afterwards": {"about": "The slab was relaxed in r²SCAN to forces of 0.06 eV/Å, which can leave a few tenths of an eV of strain. The lasting energy is that of this slab, and of each atom or group that was taken out, relaxed and at rest, over the untouched slab's and the free projectile's. The other methods' are single points on r²SCAN's structures. One k-point couples the damage to its periodic images, so each method's value includes +1.32 eV, by which a shifted 2×2 mesh changes r²SCAN's on the same structures.", "lasting_energy_eV (negative is downhill)": {"r²SCAN": 17.73, "r²SCAN+rVV10": 17.57, "PBEsol": 14.61, "RPBE": 16.06}, "methods_on_its_sign": "they agree", "starting_places_with_no_like_atom_within_1_Å": "9 Si and 8 Cl", "the_furthest_moves_of_over_1_Å": ["Cl from -0.09 -0.03 1.93 to -5.38 3.82 -2.33", "Si from 3.98 -4.10 -3.84 to 2.95 -8.53 -0.78", "Si from 0.40 -0.53 0.00 to 3.23 -4.66 -2.20", "Si from -4.17 -1.39 -3.84 to -6.84 -4.17 -6.59", "Si from -4.17 4.05 -4.02 to -6.70 6.74 -4.20", "Si from 2.62 -0.03 -2.69 to 1.65 -3.18 -1.35", "Si from 2.11 -2.24 0.00 to 3.50 -4.44 0.87", "Si from -6.83 3.98 -1.21 to -5.98 4.47 1.32", "Si from -2.82 -0.02 -2.45 to -4.08 -1.45 -3.84", "Si from -1.39 -1.45 -1.21 to -2.45 -0.33 -2.56"]}, "starting_structure": {"about": "36 atoms at and beneath the first contact, relaxed in r²SCAN. All places are in Cartesian Å, with x and y from the aim, and z from the host's top. The line of flight crosses x = y = 0 at z = 1.93.", "cell": [[10.872, 10.872, 0.0], [-10.872, 10.872, 0.0], [0.0, 0.0, 27.6]], "r²SCAN_gap_on_these_k-points_eV": 1.22, "atoms": ["Cl 2.60 -2.73 1.94", "Cl -2.83 2.70 1.94", "Cl 5.32 -0.01 1.94", "Cl -0.11 5.42 1.94", "Cl -0.11 -5.45 1.94", "Cl -5.55 -0.01 1.94", "Cl -0.09 -0.03 1.93", "Cl 2.62 2.69 1.93", "Cl -2.81 -2.75 1.93", "Si 2.11 -2.24 0.00", "Si -3.32 3.20 0.00", "Si 4.83 0.48 0.00", "Si -0.60 -4.96 0.00", "Si -0.60 5.91 0.00", "Si 0.40 -0.53 0.00", "Si 3.12 2.19 0.00", "Si -2.31 -3.25 0.00", "Si 3.91 -1.32 -1.21", "Si 1.19 -4.04 -1.21", "Si -1.53 4.12 -1.21", "Si -4.24 1.40 -1.21", "Si 1.33 1.27 -1.21", "Si -1.39 -1.45 -1.21", "Si 4.04 3.98 -1.21", "Si -4.11 -4.17 -1.21", "Si -0.10 2.69 -2.45", "Si -2.82 -0.02 -2.45", "Si 2.62 -0.03 -2.69", "Si -0.10 -2.75 -2.69", "Si -1.46 1.33 -3.84", "Si 1.26 4.05 -3.84", "Si -4.17 -1.39 -3.84", "Si 1.26 -1.39 -4.02", "Si 3.98 1.33 -4.02", "Si -1.45 -4.11 -4.02", "Si -0.12 0.00 -5.29"]}, "run_times": ["r²SCAN relaxation in VASP (192 atoms): 1,309 s on 32 vCPUs (AMD EPYC).", "single points of a free atom or molecule in VASP, in several spin states (r²SCAN) (1 atoms): 32 s on 16 vCPUs (AMD EPYC).", "a leg of a r²SCAN trajectory in VASP, 9 runs (193 atoms): 6,805 to 7,774 s each on 32 vCPUs (AMD EPYC, Intel Xeon).", "single points in VASP (r²SCAN, r²SCAN+rVV10, PBEsol, RPBE), 3 runs (192 to 193 atoms): 519 to 745 s each on 32 vCPUs (AMD EPYC).", "single points of a free atom or molecule in VASP, in several spin states (r²SCAN, r²SCAN+rVV10, PBEsol, RPBE) (1 atoms): 54 s on 16 vCPUs (AMD EPYC).", "r²SCAN relaxation in VASP, after an impact, 2 runs (192 atoms): 2,282 to 14,561 s each on 32 vCPUs (AMD EPYC).", "single point in VASP (r²SCAN), 2 runs (192 atoms): 648 to 911 s each on 32 vCPUs (Intel Xeon).", "r²SCAN single point in VASP, with Bader's charges by critic2 (192 atoms): 836 s on 32 vCPUs (Intel Xeon)."]}